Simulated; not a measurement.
{"material": "I-42d CuBS₂(110) on R3m MoS₂(0001)", "family": "junctions of semiconductors and insulators", "design": {"substrate": "MoS2 R3m", "film": "CuBS2", "fit": 1}, "method": "One abrupt interface between two stoichiometric slabs in vacuum, at 0 K, with the film strained to the substrate. Indices are on the axes of each space group's standard setting. Each crystal was relaxed beforehand in r²SCAN+rVV10 in VASP. The learned potential PET-MAD ranked its faces and endings, and with D3 chose the arrangement, and but for magnetic metals and some other magnets set the film's thinning and inner displacements and each slab's far face, which DFT holds as they are. r²SCAN+rVV10 in our DFT code (PAW, 480 eV, dipole correction) relaxed up to 6 Å on each side of the interface, and the same atoms of each slab alone, for up to three pairs of endings. The values are those of the pair with the highest work of separation less the cost of its two cuts, which is the potential's less what the bare slabs gain in DFT. Band edges are those of the unstrained bulk crystals in HSE06, plus any spin–orbit shift from r²SCAN in VASP, lined up by the atoms' potentials in each slab's middle, and followed to the interface along any field there.", "check_against_measurements": {"summary": "The valence offsets were compared with published measurements on 103 pairs, whatever face was measured, and the conduction offsets on 40, many of them derived from measured gaps. They were 0.91 and 0.93 eV off (root mean square). Half of the valence offsets were within 0.38 eV, but 19 missed by over 1 eV, and the worst by 3.9 eV. Sorted afterwards, those with a face that is said to be made neutral by a partly filled plane, or with a warning of a field, did no better than predicting no change, and those with a gap of over 6 eV were about 1.2 eV off. The work and the dipole are unchecked. About a fifth of the library was added after this comparison: most of its magnets, ordered alloys and semimetals, every crystal of over 24 atoms, and those with Pr, Nd or a noble gas.", "properties": {"valence offset": {"bar": "missed, with a mean error in a change of 0.92 eV, against a bar of 0.35 and 1.76 for predicting no change", "least_change_taken_as_resolved": "0.95 eV"}, "conduction offset": {"bar": "missed, with a mean error in a change of 0.70 eV, against a bar of 0.35 and 1.42 for predicting no change", "least_change_taken_as_resolved": "0.95 eV"}}}, "known_limit": "Our DFT code often warns that a k-mesh, which is shifted off Γ, lacks the crystal's symmetry. For 107 bulk crystals with that warning, the HSE06 gaps were within 0.1 eV of VASP's. Its effect on the slabs is untested.", "warnings": ["Nothing tests how far the two crystals would react in time, or whether this interface could be grown. Other faces, endings or oxygen contents can give very different values."], "substrate": {"formula": "MoS2", "space_group": "R3m", "lattice_lengths_A": [3.178, 3.178, 18.608], "face": "(0001)", "cells_in_the_ending": 1, "outer_planes_before_relaxing": "S, Mo at 1.6 Å", "on_the_relaxed_bare_face": "each element's outermost atom lies at a depth of 0.0 Å for S and 1.6 Å for Mo", "hse06_gap_eV": 1.41, "r2scan_rvv10_gap_without_spin_orbit_coupling_eV": 1.02, "spin_orbit_coupling_included": true, "bare_ionisation_energy_eV": 5.74, "bare_electron_affinity_eV": 4.33}, "film": {"formula": "CuBS2", "space_group": "I-42d", "lattice_lengths_A": [4.974, 4.974, 9.012], "face": "(110)", "cells_in_the_ending": 1, "outer_planes_before_relaxing": "CuBS, S at 0.4 Å, CuBS at 1.9 Å, S at 2.1 Å", "on_the_relaxed_bare_face": "each element's outermost atom lies at a depth of 0.0 Å for S, 0.9 Å for Cu and 1.0 Å for B", "note": "The lattice lengths are the unstrained crystal's, and the bare levels the strained film's.", "hse06_gap_eV": 2.74, "r2scan_rvv10_gap_without_spin_orbit_coupling_eV": 1.91, "spin_orbit_coupling_included": true, "bare_ionisation_energy_eV": 5.96, "bare_electron_affinity_eV": 3.23}, "fit": "2 cells of CuBS₂(110) on 7 of MoS₂(0001), with [1-11] along [10-10], in 61.2 Å² and 172 atoms; the film is strained by +0.3% and −3.8% in the plane and +1.3% along its normal", "values": {"valence_offset_eV": -0.36, "conduction_offset_eV": 0.96, "work_of_separation_J_per_m2": 0.28, "shortest_distance_across_A": 3.3, "interface_dipole_eV": -0.14, "alignment": "straddling (type I), with the lower conduction edge in MoS₂ and the higher valence edge in MoS₂"}, "standard_errors": {}, "definitions": {"valence_offset_eV": "The film's valence edge less the substrate's.", "conduction_offset_eV": "The film's conduction edge less the substrate's.", "work_of_separation_J_per_m2": "The energy to part the interface into two relaxed slabs, with the film still strained.", "shortest_distance_across_A": "The shortest distance between an atom of the substrate and one of the film.", "interface_dipole_eV": "How far joining raises the film's levels against the substrate's, from where a common vacuum level puts them."}, "search": ["the learned potential PET-MAD, with D3's dispersion, relaxed 32 placings, and has a work of separation of 0.30 J/m² for this one", "MoS₂ ends, before relaxing and in one cell of its face, in S, Mo at 1.6 Å", "CuBS₂ ends, before relaxing and in one cell of its face, in CuBS, S at 0.4 Å, CuBS at 1.9 Å, S at 2.1 Å"], "other_endings": [], "bonding": "shortest distance across 3.30 Å (S–S, the film's atom first); contacts within 1.17 times their covalent radii and 0.7 Å of both atoms' shortest: none", "structure": {"cell_A": [[0.0, 5.504, 0.0], [-11.121, -2.752, 0.0], [0.0, 0.0, 57.6]], "symbols": "S Mo S S Mo S S Mo S S Mo S S Mo S S Mo S S Mo S S Mo S S Mo S S Mo S S Mo S S Mo S S Mo S S Mo S S Mo S S Mo S S Mo S S Mo S S Mo S S Mo S S Mo S S Mo S S Mo S S Mo S S Mo S S Mo S S Mo S S Mo S S Cu B S S Cu B S S Cu B S S Cu B S S Cu B S S Cu B S S Cu B S S Cu B S S Cu B S S Cu B S S Cu B S S Cu B S S Cu B S S Cu B S S Cu B S S Cu B S S Cu B S S Cu B S S Cu B S S Cu B S S Cu B S S Cu B S", "substrate_atoms": 84, "positions_from_the_learned_potential_A": [[-7.95, 0.93, 7.15], [-7.95, 2.76, 8.7], [-7.95, 0.93, 10.26], [-9.53, 0.0, 13.29], [-9.53, 1.83, 14.85], [-9.53, 0.0, 16.4], [-9.53, 1.83, 19.49], [-7.94, 0.92, 21.05], [-9.53, 1.83, 22.6], [-7.92, 0.89, 25.62], [-7.93, 2.73, 27.17], [-7.93, 0.9, 28.74], [-4.77, 0.93, 7.15], [-4.77, 2.76, 8.7], [-4.77, 0.93, 10.26], [-6.36, 0.0, 13.29], [-6.36, 1.83, 14.85], [-6.36, 0.0, 16.4], [-6.36, 1.83, 19.49], [-4.77, 0.92, 21.05], [-6.36, 1.83, 22.6], [-4.75, 0.9, 25.64], [-4.75, 2.73, 27.19], [-4.75, 0.9, 28.76], [-6.36, 3.68, 7.15], [-6.36, 0.01, 8.7], [-6.36, 3.68, 10.26], [-7.94, 2.75, 13.29], [-7.94, -0.92, 14.85], [-7.94, 2.75, 16.4], [-7.94, -0.92, 19.49], [-6.36, 3.67, 21.05], [-7.94, -0.92, 22.6], [-6.33, 3.65, 25.63], [-6.34, -0.02, 27.19], [-6.35, 3.65, 28.73], [-1.59, 0.93, 7.15], [-1.59, 2.76, 8.7], [-1.59, 0.93, 10.26], [-3.18, 0.0, 13.29], [-3.18, 1.83, 14.85], [-3.18, 0.0, 16.4], [-3.18, 1.83, 19.49], [-1.59, 0.92, 21.05], [-3.18, 1.83, 22.6], [-1.58, 0.9, 25.62], [-1.57, 2.74, 27.17], [-1.56, 0.91, 28.73], [-3.18, 3.68, 7.15], [-3.18, 0.01, 8.7], [-3.18, 3.68, 10.26], [-4.77, 2.75, 13.29], [-4.77, -0.92, 14.85], [-4.77, 2.75, 16.4], [-4.77, -0.92, 19.49], [-3.18, 3.67, 21.05], [-4.77, -0.92, 22.6], [-3.16, 3.66, 25.63], [-3.16, -0.01, 27.19], [-3.14, 3.65, 28.74], [-9.53, -1.83, 7.15], [-9.54, 0.01, 8.7], [-9.53, -1.82, 10.26], [-0.0, 0.0, 13.29], [-0.0, 1.83, 14.85], [-11.12, -2.75, 16.4], [-0.0, 1.83, 19.49], [-9.53, -1.83, 21.05], [-11.12, -0.92, 22.6], [-9.51, -1.85, 25.61], [-9.51, -0.02, 27.17], [-9.51, -1.86, 28.72], [-0.0, 3.68, 7.15], [-0.0, 0.01, 8.7], [-0.0, 3.68, 10.26], [-1.59, 2.75, 13.29], [-1.59, 4.59, 14.85], [-1.59, 2.75, 16.4], [-1.59, 4.59, 19.49], [-0.0, 3.67, 21.05], [-1.59, 4.59, 22.6], [-11.1, 0.9, 25.61], [-11.1, 2.74, 27.16], [-11.1, 0.91, 28.72], [-5.1, 3.43, 50.45], [-3.15, 3.98, 49.64], [-5.8, 2.14, 49.46], [-2.1, 0.46, 49.77], [-4.92, 0.91, 48.35], [-5.67, -1.28, 48.38], [-2.97, 1.05, 48.16], [-2.36, 2.84, 47.93], [-2.39, 0.1, 46.56], [-5.74, 1.68, 46.39], [-2.91, 3.78, 46.36], [-4.85, 3.72, 46.2], [-2.06, 3.02, 44.8], [-2.94, 0.99, 44.56], [-5.7, -1.04, 44.6], [-5.16, 0.78, 44.41], [-5.15, 3.53, 43.0], [-2.94, 3.75, 42.85], [-5.7, 1.72, 42.81], [-2.06, 0.27, 42.61], [-4.84, 0.96, 41.24], [-5.72, -1.07, 41.0], [-2.92, 1.03, 41.04], [-2.38, 2.84, 40.85], [-2.37, 0.09, 39.44], [-5.72, 1.68, 39.29], [-2.92, 3.78, 39.25], [-4.84, 3.71, 39.05], [-2.06, 3.02, 37.68], [-2.94, 0.99, 37.44], [-5.7, -1.04, 37.48], [-5.16, 0.78, 37.29], [-5.17, 3.54, 35.85], [-2.94, 3.75, 35.76], [-5.71, 1.72, 35.7], [-2.08, 0.29, 35.49], [-4.86, 0.95, 34.15], [-0.01, 3.0, 33.64], [-2.94, 1.07, 33.91], [-2.33, 2.88, 33.73], [-2.57, 0.14, 32.27], [-5.93, 1.86, 32.44], [-3.33, 3.94, 32.59], [-4.8, 3.59, 31.67], [-10.66, -0.7, 50.45], [-8.71, -0.15, 49.64], [-0.24, 0.76, 49.46], [-7.66, 1.83, 49.77], [-10.48, 2.29, 48.35], [-0.11, 2.85, 48.38], [-8.54, 2.43, 48.16], [-7.92, -1.29, 47.93], [-7.95, 1.47, 46.56], [-0.18, 0.31, 46.39], [-8.47, -0.35, 46.36], [-10.41, -0.4, 46.2], [-7.62, -1.1, 44.8], [-8.5, 2.37, 44.56], [-0.14, 3.09, 44.6], [-10.72, 2.16, 44.41], [-10.71, -0.6, 43.0], [-8.5, -0.38, 42.85], [-0.14, 0.34, 42.81], [-7.62, 1.65, 42.61], [-10.4, 2.34, 41.24], [-0.16, 3.06, 41.0], [-8.48, 2.4, 41.04], [-7.94, -1.28, 40.85], [-7.93, 1.47, 39.44], [-0.16, 0.31, 39.29], [-8.48, -0.35, 39.25], [-10.4, -0.41, 39.05], [-7.62, -1.1, 37.68], [-8.5, 2.37, 37.44], [-0.14, 3.09, 37.48], [-10.72, 2.16, 37.29], [-10.73, -0.59, 35.85], [-8.5, -0.38, 35.76], [-0.15, 0.34, 35.71], [-7.63, 1.66, 35.49], [-10.42, 2.32, 34.16], [-5.57, -1.12, 33.64], [-8.5, 2.45, 33.91], [-7.89, -1.25, 33.73], [-8.13, 1.53, 32.27], [-0.37, 0.48, 32.45], [-8.89, -0.18, 32.58], [-10.37, -0.55, 31.67]], "relaxed_positions_A": [[-7.95, 0.93, 7.15], [-7.95, 2.76, 8.7], [-7.95, 0.93, 10.26], [-9.53, 0.0, 13.29], [-9.53, 1.83, 14.85], [-9.53, 0.0, 16.4], [-9.53, 1.83, 19.49], [-7.94, 0.92, 21.05], [-9.53, 1.83, 22.6], [-7.92, 0.9, 25.63], [-7.93, 2.73, 27.18], [-7.93, 0.9, 28.74], [-4.77, 0.93, 7.15], [-4.77, 2.76, 8.7], [-4.77, 0.93, 10.26], [-6.36, 0.0, 13.29], [-6.36, 1.83, 14.85], [-6.36, 0.0, 16.4], [-6.36, 1.83, 19.49], [-4.77, 0.92, 21.05], [-6.36, 1.83, 22.6], [-4.75, 0.91, 25.65], [-4.75, 2.74, 27.21], [-4.75, 0.9, 28.77], [-6.36, 3.68, 7.15], [-6.36, 0.01, 8.7], [-6.36, 3.68, 10.26], [-7.94, 2.75, 13.29], [-7.94, -0.92, 14.85], [-7.94, 2.75, 16.4], [-7.94, -0.92, 19.49], [-6.36, 3.67, 21.05], [-7.94, -0.92, 22.6], [-6.33, 3.66, 25.64], [-6.34, -0.02, 27.2], [-6.36, 3.65, 28.75], [-1.59, 0.93, 7.15], [-1.59, 2.76, 8.7], [-1.59, 0.93, 10.26], [-3.18, 0.0, 13.29], [-3.18, 1.83, 14.85], [-3.18, 0.0, 16.4], [-3.18, 1.83, 19.49], [-1.59, 0.92, 21.05], [-3.18, 1.83, 22.6], [-1.58, 0.91, 25.63], [-1.57, 2.74, 27.18], [-1.56, 0.91, 28.74], [-3.18, 3.68, 7.15], [-3.18, 0.01, 8.7], [-3.18, 3.68, 10.26], [-4.77, 2.75, 13.29], [-4.77, -0.92, 14.85], [-4.77, 2.75, 16.4], [-4.77, -0.92, 19.49], [-3.18, 3.67, 21.05], [-4.77, -0.92, 22.6], [-3.17, 3.66, 25.65], [-3.16, -0.01, 27.2], [-3.14, 3.66, 28.75], [-9.53, -1.83, 7.15], [-9.54, 0.01, 8.7], [-9.53, -1.82, 10.26], [0.0, 0.0, 13.29], [0.0, 1.83, 14.85], [-11.12, -2.75, 16.4], [0.0, 1.83, 19.49], [-9.53, -1.83, 21.05], [-11.12, -0.92, 22.6], [-9.51, -1.85, 25.62], [-9.52, -0.01, 27.18], [-9.51, -1.86, 28.73], [-0.0, 3.68, 7.15], [-0.0, 0.01, 8.7], [-0.0, 3.68, 10.26], [-1.59, 2.75, 13.29], [-1.59, 4.59, 14.85], [-1.59, 2.75, 16.4], [-1.59, 4.59, 19.49], [0.0, 3.67, 21.05], [-1.59, 4.59, 22.6], [-11.11, 0.9, 25.63], [-11.11, 2.74, 27.17], [-11.11, 0.92, 28.73], [-5.1, 3.43, 50.48], [-3.15, 3.98, 49.66], [-5.81, 2.14, 49.49], [-2.11, 0.46, 49.8], [-4.92, 0.91, 48.38], [-5.68, -1.28, 48.41], [-2.98, 1.05, 48.18], [-2.36, 2.84, 47.95], [-2.4, 0.1, 46.58], [-5.74, 1.68, 46.41], [-2.92, 3.78, 46.38], [-4.85, 3.72, 46.23], [-2.07, 3.02, 44.83], [-2.95, 0.99, 44.58], [-5.7, -1.04, 44.62], [-5.16, 0.78, 44.44], [-5.16, 3.53, 43.02], [-2.94, 3.74, 42.88], [-5.7, 1.72, 42.84], [-2.07, 0.27, 42.64], [-4.85, 0.96, 41.26], [-5.73, -1.07, 41.02], [-2.92, 1.03, 41.06], [-2.38, 2.84, 40.88], [-2.38, 0.09, 39.46], [-5.72, 1.68, 39.32], [-2.92, 3.78, 39.28], [-4.85, 3.71, 39.07], [-2.07, 3.02, 37.7], [-2.95, 0.99, 37.46], [-5.7, -1.04, 37.5], [-5.16, 0.78, 37.31], [-5.17, 3.54, 35.87], [-2.95, 3.75, 35.77], [-5.72, 1.71, 35.72], [-2.09, 0.28, 35.52], [-4.86, 0.95, 34.16], [-0.0, 3.0, 33.62], [-2.93, 1.07, 33.94], [-2.32, 2.88, 33.75], [-2.56, 0.15, 32.3], [-5.92, 1.87, 32.43], [-3.34, 3.95, 32.62], [-4.79, 3.59, 31.65], [-10.66, -0.7, 50.48], [-8.71, -0.15, 49.66], [-0.25, 0.76, 49.49], [-7.67, 1.83, 49.8], [-10.48, 2.29, 48.38], [-0.12, 2.85, 48.41], [-8.54, 2.43, 48.18], [-7.92, -1.29, 47.95], [-7.96, 1.47, 46.58], [-0.18, 0.31, 46.41], [-8.48, -0.35, 46.38], [-10.42, -0.4, 46.23], [-7.63, -1.1, 44.83], [-8.51, 2.37, 44.58], [-0.14, 3.09, 44.62], [-10.72, 2.16, 44.44], [-10.72, -0.6, 43.02], [-8.5, -0.38, 42.88], [-0.14, 0.34, 42.84], [-7.63, 1.65, 42.64], [-10.41, 2.34, 41.26], [-0.17, 3.05, 41.02], [-8.48, 2.4, 41.06], [-7.94, -1.28, 40.88], [-7.94, 1.47, 39.46], [-0.16, 0.31, 39.32], [-8.48, -0.35, 39.28], [-10.41, -0.41, 39.07], [-7.63, -1.1, 37.7], [-8.51, 2.37, 37.46], [-0.14, 3.09, 37.5], [-10.72, 2.16, 37.31], [-10.73, -0.59, 35.87], [-8.51, -0.38, 35.78], [-0.16, 0.33, 35.72], [-7.64, 1.66, 35.52], [-10.42, 2.33, 34.17], [-5.56, -1.13, 33.63], [-8.49, 2.45, 33.94], [-7.88, -1.25, 33.76], [-8.13, 1.53, 32.3], [-0.35, 0.48, 32.44], [-8.9, -0.18, 32.61], [-10.35, -0.55, 31.65]], "largest_force_eV_per_A": 0.023}, "run_times": ["structure search with the learned potential PET-MAD and D3 (172 atoms): 272 s on 16 vCPUs (AMD EPYC).", "r²SCAN+rVV10 potentials and edges of a bulk crystal in our DFT code, 2 runs (3 to 8 atoms): 5 to 9 s each on 16 vCPUs (AMD EPYC).", "HSE06 band edges of a bulk crystal in our DFT code, 2 runs (3 to 8 atoms): 9 to 17 s each on 16 vCPUs (AMD EPYC).", "r²SCAN+rVV10 relaxation of a slab in our DFT code, 3 runs (84 to 172 atoms): 43 to 375 s each on 16 vCPUs (Intel Xeon).", "r²SCAN+rVV10 single point of a slab in our DFT code, 3 runs (84 to 172 atoms): 44 to 183 s each on 16 vCPUs (Intel Xeon)."]}